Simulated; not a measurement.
{"formula": "SrBi3Ru4O14", "space_group": "C2", "property": "plasma frequency and Fermi velocity", "method": {"name": "r²SCAN", "program": "The DFT code and BoltzTraP2 26.3.1", "known_error": "In our tests on 28 metals, its plasma frequencies missed the measured ones by 13% in the median and were mostly too high, most of all in the magnets Fe and FeSn, at 1.7 and 2.6 times the measured."}, "notes": ["BoltzTraP2 interpolated the bands from 2920 irreducible k-points. The sums over the Fermi surface are at 300 K, without spin–orbit coupling. The plasma frequency is Drude's, unscreened. All electrons are taken to have one mean free path λ, which isn't calculated. Correlations that make electrons heavier are left out.", "These are the figures of the magnetic order that is given, and can change much with that order.", "The remaining notes are on the crystal's structure and ground state.", "A non-collinear magnetic order, of which none was calculated, may be lower.", "Without a U, r²SCAN can turn an insulating oxide or halide with moments into a metal.", "The magnetic orders were compared without spin–orbit coupling, which is strong on Ru, and can change which is lowest.", "r²SCAN can give a metal moments that are too large, or that the real one lacks, and can choose the wrong order."], "values": {"plasma_frequency_eV": 1.49, "rms_fermi_velocity_1e5_m_per_s": 2.27, "resistivity_times_mean_free_path_1e-16_ohm_m2": 54.4, "lowest_plasma_frequency_eV": 1.08, "highest_plasma_frequency_eV": 1.89, "resistivity_times_mean_free_path_along_best_axis_1e-16_ohm_m2": 34.6, "resistivity_times_mean_free_path_along_worst_axis_1e-16_ohm_m2": 96.3, "spin_polarisation_of_current_percent": -3}, "structure": {"cell": {"a": 12.665, "b": 7.347, "c": 7.313, "beta": 125.09}, "sites": [["Sr", "2a", 0, 0, 0], ["Bi", "2b", 0, 0.9782, 0.5], ["Bi", "4c", 0.2342, 0.2706, 0.9759], ["Ru", "2a", 0, 0.5033, 0], ["Ru", "2b", 0, 0.5026, 0.5], ["Ru", "4c", 0.2492, 0.7532, 0.4986], ["O", "4c", 0.0739, 0.4962, 0.8227], ["O", "4c", 0.1219, 0.7027, 0.5688], ["O", "4c", 0.127, 0.3087, 0.5794], ["O", "4c", 0.1295, 0.6956, 0.1805], ["O", "4c", 0.1305, 0.0057, 0.8705], ["O", "4c", 0.1298, 0.3091, 0.1771], ["O", "4c", 0.1733, 0.0024, 0.4317]], "relaxed_in": "r²SCAN", "starting_structure": "a guess, made by putting other elements into another crystal's structure, and relaxing or resizing it with learned potentials"}, "ground_state": {"method": "r²SCAN", "program": "dft", "energy_above_hull_meV_per_atom": 0, "magnetic_order": "ferrimagnetic"}, "notes_on_the_results": {"notes": ["The plasma frequency is 1.89 eV at 14° from [10−1], 1.38 at 22° from [101] and 1.08 along b, with a root mean square of 1.49.", "The resistivity times λ is 34.6 × 10⁻¹⁶ Ω m² at 13° from c, 63.0 at 13° from the normal to the bc plane and 96.3 along b, with a harmonic mean of 54.4.", "The mean plasma frequency is 1.04 eV for the majority spin and 1.07 eV for the minority spin, which add in squares. In these sums the two spins have 0.12 and 0.09 states per eV and atom, with root-mean-square velocities of 2.07 and 2.52 × 10⁵ m/s. With one relaxation time, the current's spin polarisation is 3%, in favour of the minority spin.", "The remaining notes are on the crystal's structure and ground state.", "The crystal's relaxation began in space group P1 with 22 atoms in the primitive cell, and ended within 0.03 Å of the higher symmetry of space group C2."]}, "run_times": {"this_property": ["r²SCAN single point with band energies, 14 runs (22 atoms, 384 k-points, spin-polarised): from 2.3 min (bands at 172 k-points) to 5.5 min (bands at 365 k-points) on 16 vCPUs, summing to 47 min.", "BoltzTraP2, band interpolation and Boltzmann transport, 4 runs (22 atoms): from 5 s (12 bands, 172 irreducible k-points) to 48 s (14 bands, 2,920 irreducible k-points) on 4 vCPUs (AMD EPYC), summing to 66 s.", "Together these used 13 vCPU-hours."]}}